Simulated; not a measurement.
{"property": "local vibrational modes of a defect", "host": "zircon, ZrSiO₄", "formula": "ZrSiO4", "defect": "a vacancy of Si paired with an interstitial H", "symbol": "v_Si–H_i", "charge": "-3", "space_group_of_the_host": "I4_1/amd", "series": ["Local modes of an interstitial H paired with another defect, in zircon, ZrSiO₄", "Local modes of v_Si–H_i in zircon, ZrSiO₄, by charge", "Local modes of v_Si–H_i(-3) across hosts"], "method": "Every value is calculated by DFT, and not measured, in the plane-wave PAW program VASP 6.6.1, and is in the meta-GGA r²SCAN unless it's under another method's name. The cell has 96 sites, on the lattice of r²SCAN in our DFT code, with one mean-value k-point, a cutoff of 500 eV and the PAW files H_GW, O_GW_new, Si and Zr_sv_GW. Its charge has a uniform background, and its forces no correction for that. Each run began with a rough one in PBEsol, from neutral atoms, whose mismatch in charge can set off a BRMIX warning there. The form and spin that it starts from were the lowest at this charge in HSE06, in a search of many sites, shapes and spins in our DFT code, on an earlier build, in which this charge is stable for some Fermi levels. That leaves out states whose carrier spreads into the host's bands. Such a search misses a lower form in about 4% of cases. r²SCAN relaxed that start, and moved the light atom (H#1) by ±0.02 Å along three axes. The other force constants began as the perfect supercell's in r²SCAN, with guessed springs for new bonds. Those that a local mode needs were then calculated, by further moves along it, until at least 95% of it lay along calculated moves. That analysis is by our own code. To compare methods, the screened hybrid HSE06 and the GGAs PBEsol and RPBE were each set to relax the defect in that cell, and to move it there along the highest of those modes, up to three (only the highest of a degenerate set), allowing for a small change in their shape. All keep that one lattice. Each method's own would change its values. A stretch's anharmonic levels solve Schrödinger's equation on r²SCAN's curve along that mode alone. That leaves out its coupling to bends, rotation and the neighbours' own motion, which matters most for H between two atoms or in a strong hydrogen bond. There is no dispersion term, spin–orbit coupling, temperature or zero-point expansion of the lattice.", "lab_check": "For modes of H, r²SCAN passed a check against 43 measured lines, mostly stretches, in Si, Ge, III–V and II–VI compounds and oxides. Taking the anharmonic fundamental where one is given, it was 3.3% off on average and 12% at worst, and its changes between defects in one host were 15% off, with the right sign in all 61 that were over 3%. Ten of those stretches have only a harmonic value, which was 5% too high on average. With the same anharmonic shifts, HSE06 was about 4% off (mostly too high), PBEsol 6% (mostly too low) and RPBE 3%. Over both H and heavier atoms, 45 isotope shifts were 4.6% off. Most of the measured lines were read in abstracts, reviews and tables, and no mode in a gap of the host's bands was among them.", "known_error": "In 95 defects in oxides, nitrides and other crystals with wide gaps, a cell of about twice this size changed local modes by 0.5% on average and 2.6% at most, but for one that relaxed otherwise. A 2×2×2 k-mesh changed those of about 120 defects by 0.2% on average and 3% at most. Harder PAW files at 950 eV changed 115 defects' modes by 0.5% on average and 7% at most. Moving every atom changed three defects' by at most 0.2%. A mode near a band's edge can count as local in one cell and not in another, and one can be missed if it's weakly localised, above all in a gap, or if it lies mostly on a displaced neighbour. Under 1,000 cm⁻¹ HSE06's values, which come from its forces, are now and then rough. ", "definitions": "A local mode here lies outside the perfect crystal's phonon bands (over 1% above their top, or in a gap and 2.5% clear of them), and has at least 30% of its kinetic energy on the light atoms and their neighbours. The defect's other atoms may have modes of their own, which are given apart, and only where they were calculated and lie over 2% above the bands. The point group is that of the atoms within about 3 Å of the defect, to 0.05 Å. Modes that it makes degenerate are given as one, at their mean, since the cell's shape and its k-points can split them, and can lower the point group too. Wavenumbers are harmonic unless they're called anharmonic, and are for each element's commonest isotope. Whether a mode shows in infrared absorption or Raman scattering isn't calculated. A light atom's force constants and own wavenumbers are with every other atom held, along its three principal axes, and aren't lines of a spectrum. Its quartiles are those of the wavenumbers among which its kinetic energy along that axis is shared once all atoms move. Inside the host's bands these are rough, since they rest mostly on the perfect crystal's force constants, and are no sharp lines. A small v is a vacancy.", "structure_in_r²SCAN": {"shape": "One H lies between the sites, with 1 O at 0.98 Å. A 4-fold site of Si is empty, 0.81 Å from the H.", "point_group": "C1, but within 0.15 Å of Cs", "atoms_Å": {"H#1": "0.000 0.000 0.000", "O#2": "-0.038 0.508 0.838", "O#3": "1.240 -0.696 -1.452"}, "largest_force_left_eV/Å": 0.005}, "electrons_in_r²SCAN": {"net_spin_μB": 0, "least_gap_within_one_spin_at_the_k_point_eV": 4.55, "energies_of_other_net_spins_above_it_unrelaxed_eV": {"2 μB": 4.92}}, "top_of_the_host's_phonon_bands_in_r²SCAN": "1104 cm⁻¹, from the force constants of a perfect cell of 180 sites. Those lack the long-range field of the longest longitudinal optical waves, which may lie higher, or in a gap. Without that field a gap among the optical bands can also close, and a mode in it then isn't listed.", "local_modes": [{"r²SCAN_wavenumber_cm⁻¹": 3457, "degeneracy": 1, "lies": "213% above the host's phonon bands", "motion": "It mainly stretches O#2–H#1.", "shares_of_its_kinetic_energy": {"H#1": 0.94, "O#2": 0.06}, "moves_for_a_longest_of_1": {"H#1": "0.03 -0.51 -0.86", "O#2": "0.00 0.03 0.05"}, "changes_of_bonds_with_those_moves": {"H#1–O#2": 1.06}, "direction_of_H#1's_move": "31° from the c axis", "isotopes_in_r²SCAN": [{"change": "D in place of H at H#1", "wavenumber_cm⁻¹": 2518, "shift_cm⁻¹": -938.8, "ratio_of_H's_to_D's": 1.373}, {"change": "¹⁸O in place of ¹⁶O at O#2", "wavenumber_cm⁻¹": 3446, "shift_cm⁻¹": -11.3}], "anharmonic_in_r²SCAN": {"fundamental_cm⁻¹": 3234, "change_from_the_harmonic_%": -6.5, "first_overtone_cm⁻¹": 6223, "fundamental_with_D_cm⁻¹": 2402, "ratio_of_H's_to_D's": 1.346, "change_in_O#2–H#1_in_Å_and_energy_in_eV": ["-0.258 2.892", "-0.129 0.487", "0.000 0.000", "0.129 0.253", "0.258 0.747", "0.387 1.241", "0.516 1.634"], "notes": ["Of the terms that are left out, the neighbours' giving way to its mean pull would by itself lower it by roughly 1%."]}, "by_method_cm⁻¹": {"r²SCAN": 3457, "HSE06": 3553, "PBEsol": 3124, "RPBE": 3245}, "methods'_range_as_%_of_their_mean": 12.8}], "light_atoms_in_r²SCAN": [{"atom": "H#1", "neighbours_Å": {"O#2": 0.98}, "nearest_N_O_or_F_that_it_faces": "O#3, at 2.03 Å from it and 2.89 Å from O#2, with an angle of 144° at the H", "principal_axes": [{"axis": "-0.03 0.51 0.86", "force_constant_eV/Å²": 41.7, "own_wavenumber_cm⁻¹": 3356, "quartiles_cm⁻¹": [3460, 3460, 3460]}, {"axis": "-0.02 0.86 -0.51", "force_constant_eV/Å²": 3.61, "own_wavenumber_cm⁻¹": 987, "quartiles_cm⁻¹": [1020, 1020, 1020]}, {"axis": "1.00 0.03 0.02", "force_constant_eV/Å²": 0.75, "own_wavenumber_cm⁻¹": 450, "quartiles_cm⁻¹": [190, 430, 620]}], "harmonic_zero_point_energy_saved_by_D_meV": 84}], "bonds_by_method_Å": {"H#1–O#2": {"r²SCAN": 0.98, "HSE06": 0.975, "PBEsol": 1.004, "RPBE": 0.992}, "H#1···O#3": {"r²SCAN": 2.033, "HSE06": 2.082, "PBEsol": 1.85, "RPBE": 1.837}}, "host_crystal": {"primitive_cell_Å": ["3.3114 3.3114 2.9940", "-3.3114 -3.3114 2.9940", "3.3114 -3.3114 -2.9940"], "supercell_matrices": {"96 sites": [[2, 0, 0], [0, 2, 0], [0, 0, 2]]}}, "run_times": ["r²SCAN relaxation, force constants and local modes, in VASP, in the small cell (96 atoms): 3,953 s on 16 vCPUs (Intel Xeon).", "HSE06 relaxation and displacements, in VASP, in the small cell (96 atoms): 8,112 s on 32 vCPUs (Intel Xeon).", "PBEsol relaxation and displacements, in VASP, in the small cell (96 atoms): 1,720 s on 16 vCPUs (Intel Xeon).", "RPBE relaxation and displacements, in VASP, in the small cell (96 atoms): 1,120 s on 16 vCPUs (AMD EPYC).", "r²SCAN single point at another spin, in VASP, in the small cell (96 atoms): 582 s on 16 vCPUs (AMD EPYC)."]}